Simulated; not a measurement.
{"formula": "BaPt4Zn9", "space_group": "I4/mcm", "property": "Bader charges", "method": {"name": "r²SCAN, with Bader's analysis of the density", "program": "our DFT code", "known_error": "In our tests on over 100 crystals, our DFT code's and VASP's mean charges of an element differed by 0.01 e in the median, and by about 0.3 e at most, in perchlorates, where our DFT code's match a calculation with all the electrons."}, "notes": ["Sites are numbered by element in the order of the structure's list, and are given only where an element's atoms differ by 0.05 e or more.", "A Bader charge is not an oxidation state: in a salt it's usually smaller, and in an alloy it also counts how the atoms share the space.", "Our own script averages the atoms' charges, and gives any maximum of the density on a bond between two like atoms of a non-metal or metalloid to those atoms.", "Electrons between the atoms, as in an electride, count as an atom's unless the density has a maximum there.", "The values leave out spin–orbit coupling."], "structure": {"cell": {"a": 8.64, "c": 12.358}, "sites": [["Ba", "4a", 0, 0, 0.25], ["Pt", "16l", 0.1737, 0.6737, 0.1172], ["Zn", "4d", 0, 0.5, 0], ["Zn", "16k", 0.0658, 0.1996, 0], ["Zn", "16l", 0.1231, 0.6231, 0.3174]], "relaxed_in": "r²SCAN", "starting_structure": "a guess, made by putting other elements into another crystal's structure, and relaxing or resizing it with learned potentials"}, "values": {"mean_charges_e": {"Ba": 1.33, "Pt": -1.07, "Zn": 0.33}, "charges_of_unlike_sites_e": {"Zn1": 0.37, "Zn2": 0.28, "Zn3": 0.37}, "mean_basin_volumes_Å3": {"Ba": 24.5, "Pt": 22.2, "Zn": 13.0}}, "ground_state": {"method": "r²SCAN", "program": "our DFT code", "energy_above_hull_meV_per_atom": 0, "magnetic_order": "none"}, "run_times": {"this_property": ["Our DFT code, r²SCAN single point with Bader charges (28 atoms, 200 k-points): 28 s on 16 vCPUs (Intel Xeon)."]}}